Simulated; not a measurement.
{"formula": "SrAlCmO4", "space_group": "I4mm", "property": "effective masses", "method": {"name": "r²SCAN without spin–orbit coupling or phonons, as the bare bands' conductivity masses, averaged over each edge's carriers at 300 K", "program": "The DFT code and BoltzTraP2 26.3.1", "known_error": "We have no test on magnets or on f bands, whose masses depend strongly on the functional."}, "notes": ["A carrier's mass is the harmonic mean over directions.", "The distance to the next band is the least at one k-point, among the states within 0.1 eV of the edge.", "The masses are averaged over magnetic domains.", "The moments are held in their order, which a real crystal may have lost at 300 K. Another order, even of nearly the same energy, can halve or double a heavy mass.", "In reality an actinide's 5f bands are much changed by spin–orbit coupling and by correlation, which are left out, so the figures for any edge that is made of them are only a rough guide.", "The remaining notes are on the crystal's structure and ground state.", "Nearly all the compounds of Cm from which the hull is built are copies of like elements' compounds, so a missing competing phase is likelier than usual.", "The gap in r²SCAN is typically 20 to 30% too narrow, by our tests.", "With spin–orbit coupling a gap in r²SCAN is usually too narrow, so it needn't be nearer the real one than the gap without.", "r²SCAN can choose the wrong magnetic order, or give one to a crystal that really has none."], "structure": {"cell": {"a": 3.731, "c": 12.317}, "sites": [["Sr", "2a", 0, 0, 0], ["Al", "2a", 0, 0, 0.3595], ["Cm", "2a", 0, 0, 0.7156], ["O", "2a", 0, 0, 0.1955], ["O", "2a", 0, 0, 0.5213], ["O", "4b", 0, 0.5, 0.3496]], "relaxed_in": "r²SCAN", "starting_structure": "a guess, made by putting other elements into another crystal's structure, with its cell estimated from like compounds, by learned potentials and a fit to DFT's volumes"}, "values": {"electron_mass_mₑ": 0.98, "electron_masses_by_direction_mₑ": {"in the ab plane": 0.88, "along c": 1.3}, "electron_density_of_states_mass_mₑ": 0.92, "effective_density_of_conduction_states_at_300_K_per_cm3": 2.2e+19, "distance_to_the_next_conduction_band_of_its_spin_eV": 0.56, "hole_mass_mₑ": 2.2, "hole_masses_by_direction_mₑ": {"in the ab plane": 2.0, "along c": 2.8}, "hole_density_of_states_mass_mₑ": 4.4, "effective_density_of_valence_states_at_300_K_per_cm3": 2.4e+20, "distance_to_the_next_valence_band_of_its_spin_eV": 0.05}, "ground_state": {"method": "r²SCAN", "program": "dft", "energy_above_hull_meV_per_atom": 3, "magnetic_order": "antiferromagnetic"}, "notes_on_the_results": {"notes": ["The magnetic cell is twice as large as the crystal's primitive cell. That folds the bands, so the next band can be the same one, brought from another wavevector."]}, "run_times": {"this_property": ["r²SCAN single point with band energies, 5 runs (14 atoms, 200 k-points, spin-polarised): from 31 s (bands at 62 k-points) to 1.8 min (bands at 263 k-points) on 16 vCPUs (Intel Xeon), summing to 6.3 min.", "BoltzTraP2, band interpolation and Boltzmann transport (14 atoms, 8 bands, 540 irreducible k-points): 6 s on 4 vCPUs (AMD EPYC).", "Together these used 1.7 vCPU-hours."]}}